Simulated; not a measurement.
{"formula": "Mn4Co8Ga3Al", "space_group": "R-3m", "property": "orbital make-up of the electronic states", "method": {"name": "r²SCAN, with Löwdin's projections of the states", "program": "our DFT code", "known_error": "In our tests on 61 crystals, our DFT code and VASP agreed within 0.05 eV on a centre and 1 point on a share nine times in ten, but another choice of orbitals often changes a share by 10 to 60% of itself, and typically moves a centre by 0.1 eV, or by 0.3 for an early metal's d and 0.7 for a metal's p."}, "notes": ["Our DFT code projects the states on free atoms' orbitals, made orthogonal by Löwdin's method, and our own script averages over energy, so counts and shares are approximate.", "A shell's centre is the mean energy of the middle 80% of its filled states, over all its element's atoms, and its marks are the means around their 10% and 90% points. Its count includes its share of the bonds, so a formally empty shell has one too.", "Energies are from the Fermi level, and states are counted down to −12 eV, or −17 for Ga 4s, Ga 4p and Al 3p. A shell may have gaps between its marks, so its centre is a mean and needn't be a level. Weight in a distant band can pull a mark far out, and the centre too.", "Densities of states are of both spins, and are converged to about 5%, except beside narrow peaks and in dips. Those at the Fermi level are averaged over about 0.1 eV, so beside a steep edge they take in its tail.", "The rest of the states lies in shells that aren't named, such as most elements' outer s, or in no orbital, as between the atoms. Most metals' empty p shells aren't projected on, so their neighbours' counts and shares take in part of that weight.", "The remaining notes are on the crystal's structure and ground state.", "r²SCAN can give a metal moments that are too large, or that the real one lacks, and can choose the wrong order."], "values": {"filled_shells": {"Mn 3d": {"electrons_per_atom": 5.7, "centre_eV": -2.39, "lower_mark_eV": -4.4, "upper_mark_eV": -0.8}, "Co 3d": {"electrons_per_atom": 7.9, "centre_eV": -1.9, "lower_mark_eV": -3.8, "upper_mark_eV": -0.7}, "Ga 4s": {"electrons_per_atom": 1.3, "centre_eV": -7.61, "lower_mark_eV": -9.4, "upper_mark_eV": -3.4}, "Ga 4p": {"electrons_per_atom": 2.8, "centre_eV": -3.8, "lower_mark_eV": -6.3, "upper_mark_eV": -1.2}, "Al 3p": {"electrons_per_atom": 2.6, "centre_eV": -3.67, "lower_mark_eV": -6.3, "upper_mark_eV": -1.3}}, "states_at_the_fermi_level_per_eV_per_atom": 0.37, "mean_states_per_eV_per_atom_in_ranges_from_the_fermi_level": {"−1.5 to 0 eV": 1.6, "−0.3 to 0 eV": 0.51, "0 to 0.3 eV": 0.35, "0 to 1.5 eV": 0.36}, "shares_at_the_fermi_level_percent": {"Co 3d": 57, "Mn 3d": 23, "Ga 4p": 9, "Al 3p": 2, "Ga 4s": 1, "the rest": 8}, "states_at_the_fermi_level_per_eV_per_atom_of_its_element": {"Mn 3d": 0.35, "Co 3d": 0.43, "Ga 4s": 0.019, "Ga 4p": 0.18, "Al 3p": 0.1}}, "structure": {"cell": {"a": 4.036, "c": 39.598}, "sites": [["Mn", "6c", 0, 0, 0.1265], ["Mn", "6c", 0, 0, 0.3737], ["Co", "6c", 0, 0, 0.0637], ["Co", "6c", 0, 0, 0.1878], ["Co", "6c", 0, 0, 0.3121], ["Co", "6c", 0, 0, 0.4366], ["Ga", "3a", 0, 0, 0], ["Ga", "6c", 0, 0, 0.2499], ["Al", "3b", 0, 0, 0.5]], "relaxed_in": "r²SCAN", "starting_structure": "a guess, made by putting other elements into another crystal's structure, and relaxing or resizing it with learned potentials"}, "ground_state": {"method": "r²SCAN", "program": "our DFT code", "energy_above_hull_meV_per_atom": 0, "magnetic_order": "ferrimagnetic"}, "notes_on_the_results": {"notes": ["Within 1.5 eV of the Fermi level the density of states, per eV and atom and averaged over about 0.1 eV, is highest (2.89) at −1.35 eV. It stays above half of that from −1.98 to −0.73 eV, which reaches beyond those 1.5 eV. Within 1.5 eV of the Fermi level it is lowest (0.15) at +1.30 eV.", "The remaining notes are on the crystal's structure and ground state.", "Against the structure on which the magnetic orders were first compared, the lowest one's relaxation shifts atoms by up to 0.05 Å."]}, "run_times": {"this_property": ["Our DFT code, r²SCAN single point with density of states (16 atoms, 10×10×10 k-mesh, 19×19×19 k-mesh for the density of states, spin-polarised): 8.1 min on 16 vCPUs (Intel Xeon)."]}}